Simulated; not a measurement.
{"property": "how strain changes a point defect's energies", "host": "zinc-blende GaAs", "formula": "GaAs", "defect": "an interstitial Mo", "symbol": "Mo_i", "method": "Plane-wave PAW DFT, in a supercell of 256 sites with one k-point away from Γ, Gaussian smearing of 0.01 eV and no symmetry, at 0 K and without vibrations, dispersion or spin–orbit coupling. Each charge starts from its own lowest site, structure and spin, which a search of many sites, rebonded shapes and random moves had found in r²SCAN and HSE06, without strain. HSE06 relaxed the atoms to 0.005 eV/Å without strain, and to 0.01 at each strain of the series. DD-r²SCAN and r²SCAN each moved the atoms again, without strain. Each method has its own lattice and elastic constants, and its cutoff's middle is 390 eV in HSE06, 450 eV in DD-r²SCAN and 450 eV in r²SCAN. DD-r²SCAN is a dielectric-dependent global hybrid on r²SCAN, whose 8.6% of exact exchange is the inverse of r²SCAN's optical permittivity. G₀W₀ gives only the slope of the host's gap, on r²SCAN's orbitals and lattice and among 6×6×6 k-points, and warned that its gap or screening isn't converged. Each relaxed cell was searched for lower electronic states, with an open shell's net spin held. A strained one starts from the unstrained structure and magnetic order, so another form may come lower under strain. Dipoles come from the stress less the perfect supercell's, averaged over the defect's own symmetry. Charged formation energies have Kumagai and Oba's correction, with r²SCAN's static permittivity and its slope in the strain. Their dipoles take the band edge's own slope, in place of the program's estimated offset.", "known_error": "Against measurements, and as a share of their mean size, HSE06 missed the volumes of 12 dopants in Si, Ge, GaAs and diamond by 20% on average, the pressure shifts of 16 levels in Si, Ge, GaAs and InP by 19%, and the traceless dipoles of 6 defects in Si and diamond by 26%, with every clear sign right. Most of those levels' shifts are largely the band's own. No other host was checked, and so no oxide or nitride.", "definitions": "Strain and stress are positive in tension. The conventional cell's a lies along x and its b in the plane of x and y, and tensors are listed as xx, yy, zz, yz, xz and xy. The elastic dipole is minus the formation energy's slope in the strain, with the atoms' chemical potentials fixed. The relaxation volume is that energy's slope in the pressure, where 1 Å³ is 6.24 meV/GPa. It's the crystal's change of volume at a fixed number of sites. An atom's listed neighbours are only its nearest, and may leave out bonds that are over about a tenth longer. A charged defect's values depend on where its electrons go, and have the Fermi level tied to the valence band's top unless they name the conduction band. Where a strain splits either edge, dipoles and slopes take its mean, while the series takes the highest valence state and the lowest conduction one. Under biaxial strain the crystal is a film on the named plane with a free face, and under uniaxial stress a bar along the named direction with free sides, both by linear elasticity. Slopes are for the printed orientation under each equivalent plane or direction. The series takes at each sign the one that lowers the energy most, as if the defect could turn. Each charge is oriented and turned by itself, so the difference of two charges' printed slopes needn't be a level's.", "notes": [], "host_crystal": {"space_group": "F-43m", "a_b_c_Å": {"HSE06": [5.684, 5.684, 5.684], "DD-r²SCAN": [5.658, 5.658, 5.658], "r²SCAN": [5.668, 5.668, 5.668]}, "volume_per_atom_Å3": {"HSE06": 22.95, "DD-r²SCAN": 22.64, "r²SCAN": 22.76}, "bulk_modulus_GPa": {"HSE06": 72, "DD-r²SCAN": 75, "r²SCAN": 72}, "elastic_constants_in_HSE06_GPa": {"C11": 117, "C12": 50, "C44": 60}, "band_gap_eV": {"HSE06": 1.28, "DD-r²SCAN": 1.4, "r²SCAN": 0.96}, "gap_under_pressure_meV_per_GPa": {"HSE06": 117.0, "DD-r²SCAN": 113.9, "r²SCAN": 110.7, "G₀W₀": 123.9}, "dipole_to_add_per_unit_charge_for_the_conduction_band_in_HSE06_eV": [8.4, 8.4, 8.4, 0.0, 0.0, 0.0]}, "states": [{"charge": 2, "net_spin_μB": 2, "structure_in_HSE06": {"point_group_within_0.04_Å": "3m", "in_words": "One Mo lies between the sites, with 4 Ga at 2.57 to 2.70 Å and 6 As at 2.79 to 2.86 Å. The largest moments, in μB, are 1.48 on Mo.", "nearest_atoms_Å": ["Mo 0.00 0.00 0.00", "Ga -1.48 -1.49 -1.49", "Ga 1.54 1.54 -1.59", "Ga 1.54 -1.59 1.54", "Ga -1.59 1.54 1.54", "As 2.79 0.01 0.01", "As 0.01 2.79 0.01", "As 0.01 0.01 2.79", "As -2.85 0.04 0.04", "As 0.04 0.04 -2.86", "As 0.04 -2.86 0.04"]}, "Bader_charges_and_volumes_in_HSE06": "Mo +0.65 e and 17.5 Å³; the perfect host's As -0.82 e and 29.4 Å³; the perfect host's Ga +0.82 e and 16.5 Å³", "elastic_dipole_eV": {"HSE06": [5.6, 5.6, 5.6, -0.5, -0.5, -0.5], "DD-r²SCAN": [6.2, 6.2, 6.2, -0.5, -0.5, -0.5], "r²SCAN": [6.2, 6.2, 6.2, -0.4, -0.4, -0.4]}, "relaxation_volume_Å3": {"HSE06": 12.5, "DD-r²SCAN": 13.4, "r²SCAN": 13.7}, "relaxation_volume_with_the_Fermi_level_at_the_conduction_band_Å3": {"HSE06": 50.0, "DD-r²SCAN": 49.9, "r²SCAN": 49.2}, "slopes_of_the_formation_energy": {"meV_per_%_of_biaxial_strain": {"(0 0 1), (0 1 0), (1 0 0)": {"HSE06": -65, "DD-r²SCAN": -71, "r²SCAN": -71}}, "meV_per_%_of_strain_under_uniaxial_stress": {"[1 1 0], [0 1 1], [1 0 1]": {"HSE06": -27, "DD-r²SCAN": -30, "r²SCAN": -31}, "[1 -1 0], [1 0 -1], [0 1 -1]": {"HSE06": -36, "DD-r²SCAN": -40, "r²SCAN": -39}}}}, {"charge": 1, "net_spin_μB": 1, "structure_in_HSE06": {"point_group_within_0.04_Å": "3m", "in_words": "One Mo lies between the sites, with 4 Ga at 2.59 to 2.72 Å and 6 As at 2.79 to 2.89 Å. The largest moments, in μB, are 0.74 on Mo.", "nearest_atoms_Å": ["Mo 0.00 0.00 0.00", "Ga -1.45 -1.52 -1.52", "Ga 1.52 1.45 -1.51", "Ga 1.52 -1.52 1.45", "Ga -1.57 1.57 1.57", "As -2.79 0.03 0.03", "As -0.03 2.79 0.03", "As -0.03 0.03 2.79", "As -0.01 0.01 -2.89", "As -0.01 -2.89 0.01", "As 2.89 0.01 0.01"]}, "Bader_charges_and_volumes_in_HSE06": "Mo +0.46 e and 18.1 Å³", "elastic_dipole_eV": {"HSE06": [3.8, 3.8, 3.8, 0.6, -0.6, -0.6], "DD-r²SCAN": [4.6, 4.6, 4.6, 0.7, -0.7, -0.7], "r²SCAN": [4.6, 4.6, 4.6, 0.6, -0.6, -0.6]}, "relaxation_volume_Å3": {"HSE06": 8.5, "DD-r²SCAN": 9.8, "r²SCAN": 10.1}, "relaxation_volume_with_the_Fermi_level_at_the_conduction_band_Å3": {"HSE06": 27.3, "DD-r²SCAN": 28.0, "r²SCAN": 27.9}, "slopes_of_the_formation_energy": {"meV_per_%_of_biaxial_strain": {"(0 0 1), (0 1 0), (1 0 0)": {"HSE06": -44, "DD-r²SCAN": -52, "r²SCAN": -53}}, "meV_per_%_of_strain_under_uniaxial_stress": {"[1 1 0], [0 1 -1], [1 0 1]": {"HSE06": -15, "DD-r²SCAN": -19, "r²SCAN": -19}, "[1 -1 0], [1 0 -1], [0 1 1]": {"HSE06": -28, "DD-r²SCAN": -32, "r²SCAN": -32}}}}, {"charge": 0, "net_spin_μB": 0, "structure_in_HSE06": {"point_group_within_0.04_Å": "-43m", "in_words": "One Mo lies between the sites, with 4 Ga at 2.57 Å and 6 As at 2.86 Å.", "nearest_atoms_Å": ["Mo 0.00 0.00 0.00", "Ga -1.48 1.48 1.48", "Ga -1.48 -1.48 -1.48", "Ga 1.48 1.48 -1.48", "Ga 1.48 -1.48 1.48", "As -2.86 0.00 0.00", "As 0.00 2.86 0.00", "As 0.00 0.00 2.86", "As 0.00 0.00 -2.86", "As 0.00 -2.86 0.00", "As 2.86 0.00 0.00"]}, "Bader_charges_and_volumes_in_HSE06": "Mo +0.29 e and 18.6 Å³", "elastic_dipole_eV": {"HSE06": [2.8, 2.8, 2.8, 0.0, 0.0, 0.0], "DD-r²SCAN": [3.5, 3.5, 3.5, 0.0, 0.0, 0.0], "r²SCAN": [3.6, 3.6, 3.6, 0.0, 0.0, 0.0]}, "relaxation_volume_Å3": {"HSE06": 6.2, "DD-r²SCAN": 7.6, "r²SCAN": 7.9}, "slopes_of_the_formation_energy": {"meV_per_%_of_biaxial_strain": {"(0 0 1), (0 1 0), (1 0 0)": {"HSE06": -32, "DD-r²SCAN": -41, "r²SCAN": -41}}, "meV_per_%_of_strain_under_uniaxial_stress": {"[1 1 0], [1 -1 0], [1 0 -1], [0 1 1], [0 1 -1], [1 0 1]": {"HSE06": -16, "DD-r²SCAN": -20, "r²SCAN": -20}}}}], "levels": [{"transition": "(+2/+1)", "above_the_valence_band_eV": {"HSE06": 0.37, "DD-r²SCAN": 0.35, "r²SCAN": 0.17}, "growth_of_its_distance_from_the_valence_band_meV_per_GPa": {"HSE06": -25, "DD-r²SCAN": -22, "r²SCAN": -23}, "growth_of_its_distance_from_the_conduction_band_meV_per_GPa": {"HSE06": 142, "DD-r²SCAN": 136, "r²SCAN": 133}}, {"transition": "(+1/0)", "above_the_valence_band_eV": {"HSE06": 0.86, "DD-r²SCAN": 0.83, "r²SCAN": 0.62}, "growth_of_its_distance_from_the_valence_band_meV_per_GPa": {"HSE06": -15, "DD-r²SCAN": -14, "r²SCAN": -14}, "growth_of_its_distance_from_the_conduction_band_meV_per_GPa": {"HSE06": 132, "DD-r²SCAN": 128, "r²SCAN": 125}}], "agreement_of_the_methods": "Each of the defect's volumes and slopes has 3 methods. Of the 17 that aren't close to zero, they agree on every sign, and their range is a median 10% of the largest size. They agree on the order of the charges' volumes.", "series_in_HSE06": {"hydrostatic_pressure": {"volume_change_%": [-1.5, 0.0, 1.5], "pressure_GPa": [1.12, 0.0, -1.04], "band_gap_eV": [1.413, 1.285, 1.158], "charge_+2": {"change_in_formation_energy_meV": [85, 0, -79], "the_same_at_the_conduction_band_meV": [342, 0, -333], "mean_distance_from_Mo_to_its_4_nearest_Ga_Å": [2.658, 2.666, 2.675]}, "charge_+1": {"change_in_formation_energy_meV": [59, 0, -54], "the_same_at_the_conduction_band_meV": [188, 0, -181], "mean_distance_from_Mo_to_its_4_nearest_Ga_Å": [2.612, 2.62, 2.627]}, "charge_0": {"change_in_formation_energy_meV": [44, 0, -40], "mean_distance_from_Mo_to_its_4_nearest_Ga_Å": [2.561, 2.567, 2.573]}, "(+2/+1)_above_the_valence_band_eV": [0.347, 0.373, 0.398], "(+1/0)_above_the_valence_band_eV": [0.845, 0.861, 0.875]}, "biaxial_strain_on_(0 0 1)_unless_another_is_named": {"strain_%": [-2.0, -1.0, 0.0, 1.0, 2.0], "stress_GPa": [-2.67, -1.29, 0.0, 1.2, 2.32], "volume_change_per_unit_strain": 1.15, "band_gap_eV": [1.392, 1.342, 1.285, 1.114, 0.947], "rise_of_the_valence_top_beyond_its_mean_slope_meV": [82, 39, 0, 72, 141], "what_spin–orbit_coupling_would_add_to_that_rise_meV": [1, 1, 0, -29, -48], "charge_+2": {"change_in_formation_energy_meV": [269, 131, 0, 72, 126], "the_same_at_the_conduction_band_meV": [484, 246, 0, -269, -549], "mean_distance_from_Mo_to_its_4_nearest_Ga_Å": [2.653, 2.659, 2.666, 2.672, 2.676]}, "charge_+1": {"change_in_formation_energy_meV": [157, 80, 0, 26, 46], "the_same_at_the_conduction_band_meV": [265, 137, 0, -144, -292], "mean_distance_from_Mo_to_its_4_nearest_Ga_Å": [2.606, 2.614, 2.62, 2.625, 2.63]}, "charge_0": {"change_in_formation_energy_meV": [74, 35, 0, -30, -54], "mean_distance_from_Mo_to_its_4_nearest_Ga_Å": [2.558, 2.562, 2.567, 2.572, 2.577]}, "(+2/+1)_above_the_valence_band_eV": [0.261, 0.322, 0.373, 0.327, 0.293], "(+1/0)_above_the_valence_band_eV": [0.778, 0.815, 0.861, 0.805, 0.76]}, "uniaxial_stress_along_[1 1 0]_unless_another_is_named": {"strain_%": [-1.0, 0.0, 1.0], "stress_GPa": [-1.25, 0.0, 1.19], "volume_change_per_unit_strain": 0.56, "band_gap_eV": [1.27, 1.285, 1.2], "rise_of_the_valence_top_beyond_its_mean_slope_meV": [59, 0, 34], "what_spin–orbit_coupling_would_add_to_that_rise_meV": [-24, 0, -7], "charge_+2": {"direction": ["[1 1 0]", null, "[1 -1 0]"], "change_in_formation_energy_meV": [140, 0, 30], "the_same_at_the_conduction_band_meV": [111, 0, -139], "mean_distance_from_Mo_to_its_4_nearest_Ga_Å": [2.663, 2.666, 2.671]}, "charge_+1": {"direction": ["[1 1 0]", null, "[1 -1 0]"], "change_in_formation_energy_meV": [73, 0, 3], "the_same_at_the_conduction_band_meV": [59, 0, -81], "mean_distance_from_Mo_to_its_4_nearest_Ga_Å": [2.618, 2.62, 2.624]}, "charge_0": {"change_in_formation_energy_meV": [14, 0, -17], "mean_distance_from_Mo_to_its_4_nearest_Ga_Å": [2.565, 2.567, 2.57]}, "(+2/+1)_above_the_valence_band_eV": [0.306, 0.373, 0.346], "(+1/0)_above_the_valence_band_eV": [0.801, 0.861, 0.84]}}, "run_times": ["HSE06 relaxation and search for lower states of the perfect supercell, in the DFT code (256 atoms): 90 s on one H200.", "HSE06 relaxation and search for lower states, in the DFT code, 3 runs (257 atoms): 172 to 189 s each on one H100.", "HSE06 relaxations and searches for lower states under strain of the perfect supercell, in the DFT code, 4 runs (256 atoms): 169 to 311 s each on one H200.", "HSE06 relaxations and searches for lower states under strain, in the DFT code, 3 runs (257 atoms): 1,235 to 1,547 s each on one H100.", "DD-r²SCAN relaxation and search for lower states of the perfect supercell, in the DFT code (256 atoms): 122 s on one H200.", "DD-r²SCAN relaxation and search for lower states, in the DFT code, 3 runs (257 atoms): 183 to 195 s each on one H100.", "r²SCAN relaxation and search for lower states of the perfect supercell, in the DFT code (256 atoms): 281 s on 32 vCPUs (AMD EPYC).", "r²SCAN relaxation and search for lower states, in the DFT code, 3 runs (257 atoms): 958 to 1,222 s each on 32 vCPUs (AMD EPYC 9755)."]}